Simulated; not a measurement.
{"formula": "La4Ni2Hg3", "space_group": "P2/m", "property": "Bader charges", "method": {"name": "r²SCAN, with Bader's analysis of the density", "program": "our DFT code", "known_error": "In our tests on over 100 crystals, our DFT code's and VASP's mean charges of an element differed by 0.01 e in the median, and by about 0.3 e at most, in perchlorates, where our DFT code's match a calculation with all the electrons."}, "notes": ["Sites are numbered by element in the order of the structure's list, and are given only where an element's atoms differ by 0.05 e or more.", "A Bader charge is not an oxidation state: in a salt it's usually smaller, and in an alloy it also counts how the atoms share the space.", "Our own script averages the atoms' charges, and gives any maximum of the density on a bond between two like atoms of a non-metal or metalloid to those atoms.", "Electrons between the atoms, as in an electride, count as an atom's unless the density has a maximum there.", "The values leave out spin–orbit coupling."], "values": {"mean_charges_e": {"La": 1.31, "Ni": -0.95, "Hg": -1.11}, "charges_of_unlike_sites_e": {"La1": 1.23, "La2": 1.38, "Hg1": -1.15, "Hg2": -1.09}, "mean_basin_volumes_Å3": {"La": 23.7, "Ni": 19.0, "Hg": 32.0}}, "structure": {"cell": {"a": 7.651, "b": 3.804, "c": 8.256, "beta": 107.73}, "sites": [["La", "2m", 0.0871, 0, 0.717], ["La", "2m", 0.3942, 0, 0.1945], ["Ni", "2n", 0.3452, 0.5, 0.8974], ["Hg", "1b", 0, 0.5, 0], ["Hg", "2n", 0.2998, 0.5, 0.5071]], "relaxed_in": "r²SCAN", "starting_structure": "a guess, made by putting other elements into another crystal's structure, and relaxing or resizing it with learned potentials"}, "ground_state": {"method": "r²SCAN", "program": "our DFT code", "energy_above_hull_meV_per_atom": 0, "magnetic_order": "none"}, "run_times": {"this_property": ["Our DFT code, r²SCAN single point with Bader charges (9 atoms, 384 k-points): 22 s on 16 vCPUs (Intel Xeon)."]}}